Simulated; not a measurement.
{"formula": "Ra2HIO6", "space_group": "Cm", "property": "effective masses", "method": {"name": "r²SCAN without spin–orbit coupling or phonons, as the bare bands' conductivity masses, averaged over each edge's carriers at 300 K", "program": "The DFT code and BoltzTraP2 26.3.1"}, "notes": ["A carrier's mass is the harmonic mean over directions.", "The distance to the next band is the least at one k-point, among the states within 0.1 eV of the edge.", "The remaining notes are on the crystal's structure and ground state.", "Nearly all the compounds of Ra from which the hull is built are copies of like elements' compounds, so a missing competing phase is likelier than usual.", "The gap in r²SCAN is typically 20 to 30% too narrow, by our tests."], "caution": "Some of these results are doubtful; see the notes after them.", "values": {"electron_mass_mₑ": 0.57, "electron_masses_by_direction_mₑ": {"at 8° from a": 0.58, "across that direction": 0.56}, "electron_density_of_states_mass_mₑ": 0.55, "effective_density_of_conduction_states_at_300_K_per_cm3": 1e+19, "conduction_bottom_at": "Γ", "distance_to_the_next_conduction_band_eV": 2.84, "hole_mass_mₑ": 8.8, "hole_masses_by_direction_mₑ": {"at 5° from the normal to the ab plane": 6.0, "along b": 6.7, "at 5° from a": 41}, "hole_density_of_states_mass_mₑ": 9.0, "effective_density_of_valence_states_at_300_K_per_cm3": 6.8e+20, "valence_top_at": "Γ", "distance_to_the_next_valence_band_eV": 0.14}, "structure": {"cell": {"a": 8.182, "b": 8.986, "c": 5.754, "beta": 131.52}, "sites": [["Ra", "4b", 0, 0.2371, 0], ["H", "2a", 0.2299, 0, 0.6191], ["I", "2a", 0.4989, 0, 0.4927], ["O", "2a", 0.2125, 0, 0.4351], ["O", "2a", 0.2885, 0, 0.0565], ["O", "2a", 0.6596, 0, 0.9172], ["O", "2a", 0.7366, 0, 0.5243], ["O", "4b", 0.4806, 0.2079, 0.4866]], "relaxed_in": "r²SCAN", "starting_structure": "a guess, made by putting other elements into another crystal's structure, with its cell estimated from like compounds, by learned potentials and a fit to DFT's volumes"}, "ground_state": {"method": "r²SCAN", "program": "dft", "energy_above_hull_meV_per_atom": 0, "magnetic_order": "none"}, "notes_on_the_results": {"on_the_method": {"known_error": "We have no test on bands as narrow as its holes', whose masses depend strongly on the functional, and whose real carriers often hop as small polarons, while in our tests the electrons' masses of 12 semiconductors were 8% off HSE06's."}}, "run_times": {"this_property": ["r²SCAN single point with band energies (10 atoms, 60 k-points, bands at 100 k-points): 52 s on 4 vCPUs (Intel Xeon).", "r²SCAN single point with band energies, 4 runs (10 atoms, 60 k-points): from 12 s (bands at 141 k-points) to 22 s (bands at 320 k-points) on 16 vCPUs (Intel Xeon), summing to 77 s.", "BoltzTraP2, band interpolation and Boltzmann transport (10 atoms, 4 bands, 502 irreducible k-points): 7 s on 4 vCPUs (Intel Xeon).", "Together these used 24 vCPU-minutes."]}}